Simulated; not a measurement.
{"material": "Fm-3m LaH₂(110) on P6₃/mmc LaSeF(10-10)", "family": "metals on semiconductors and insulators", "design": {"substrate": "LaSeF", "film": "LaH2", "fit": 1}, "method": "One abrupt interface between two stoichiometric slabs in vacuum, at 0 K, with the film strained to the substrate. Indices are on the axes of each space group's standard setting. Each crystal was relaxed beforehand in r²SCAN+rVV10 in VASP. The learned potential PET-MAD ranked its faces and endings, and with D3 chose the arrangement, and but for magnetic metals and some other magnets set the film's thinning and inner displacements and each slab's far face, which DFT holds as they are. r²SCAN+rVV10 in our DFT code (PAW, 480 eV, dipole correction) relaxed up to 6 Å on each side of the interface, and the same atoms of each slab alone, for up to three pairs of endings. The values are those of the pair with the highest work of separation less the cost of its two cuts, which is the potential's less what the bare slabs gain in DFT. Band edges are those of the unstrained bulk crystals in HSE06, plus any spin–orbit shift from r²SCAN in VASP, lined up by the atoms' potentials in each slab's middle, and followed to the interface along any field there.", "check_against_measurements": {"summary": "The barriers were compared with published measurements on 249 pairs, whatever face was measured and with a pair's two barriers related by its measured gap, and were 0.45 eV off for electrons and 0.53 for holes (root mean square), with the largest misses on wide gaps. Their differences between two substrates under one metal beat predicting none, though for electrons only narrowly without the gaps of over 5 eV, but those between two metals on one substrate didn't: they were 0.44 eV off against 0.38, though 70% of those measured at 0.2 eV or more had the right sign. The works were compared with those of 62 pairs, mostly from liquid drops on ceramics or glass and then raised by 28% (the median by which the solid metals' calculated surface energies exceed their liquids' measured surface tensions), and were 0.76 J/m² too high on average, most of all on nitrides, SiC and diamond, and their differences were worse than predicting none (1.04 against 0.54 J/m²). The dipole is unchecked. Where two metals' barriers were calculated to differ by 0.65 eV or more, the measured difference was typically a third of that, so a ranking of metals is the calculation's, and may not hold in real contacts. The 25 electron barriers that were calculated at 0.6 eV or less, with 1.5 eV or more for holes, were 0.5 eV too low on average. About a fifth of the library was added after this comparison: most of its magnets, ordered alloys and semimetals, every crystal of over 24 atoms, and those with Pr, Nd or a noble gas. Eleven electron barriers with those metals, seven of them Cr's, were then 0.77 eV off, or 0.43 without Cr on BN, which was 2.2 eV too low. Three more were stopped unfinished.", "properties": {"electron barrier": {"bar": "missed, with an error in a change of substrate of 0.63 eV, against a bar of 0.40 and 1.31 for predicting no change", "least_change_taken_as_resolved": "0.65 eV"}, "hole barrier": {"bar": "missed, with an error in a change of substrate of 0.80 eV, against a bar of 0.40 and 1.71 for predicting no change", "least_change_taken_as_resolved": "0.8 eV"}}, "failed": {"a barrier's change between two metals on one substrate": "an error of 0.44 eV, against a bar of 0.40 and 0.38 for predicting no change", "work of separation": "an error in a change of 1.04 J/m², against a bar of 0.45 and 0.54 for predicting no change"}}, "known_limit": "Against measurements of liquid metals on crystals with a gap, this method's works of separation did worse than predicting no change. They are those of ideal, clean faces, and can be many times the measured ones, above all on diamond, SiC and nitrides.", "warnings": ["Nothing tests how far the two crystals would react in time, or whether this interface could be grown. Other faces, endings or oxygen contents can give very different values."], "caution": "Some of these results are doubtful; see the notes after them.", "substrate": {"formula": "LaSeF", "space_group": "P6_3/mmc", "lattice_lengths_A": [4.205, 4.205, 8.193], "face": "(10-10)", "cells_in_the_ending": 1, "outer_planes_before_relaxing": "F, La at 1.2 Å, Se₂ at 2.4 Å", "on_the_relaxed_bare_face": "each element's outermost atom lies at a depth of 0.0 Å for F, 1.2 Å for La and 2.4 Å for Se", "hse06_gap_eV": 2.45, "r2scan_rvv10_gap_without_spin_orbit_coupling_eV": 2.08, "spin_orbit_coupling_included": true, "bare_ionisation_energy_eV": 5.4, "bare_electron_affinity_eV": 2.96}, "film": {"formula": "LaH2", "space_group": "Fm-3m", "lattice_lengths_A": [5.651, 5.651, 5.651], "face": "(110)", "cells_in_the_ending": 1, "outer_planes_before_relaxing": "LaH₂, LaH₂ at 2.0 Å", "on_the_relaxed_bare_face": "each element's outermost atom lies at a depth of 0.0 Å for H and 0.1 Å for La", "note": "The lattice lengths are the unstrained crystal's, and the bare levels the strained film's.", "bare_work_function_eV": 1.74}, "fit": "6 cells of LaH₂(110) on 4 of LaSeF(10-10), with [1-10] along [0001], in 137.8 Å² and 228 atoms; the film is strained by +2.5% and −0.8% in the plane and +0.1% along its normal", "values": {"electron_barrier_eV": -0.19, "hole_barrier_eV": 2.64, "work_of_separation_J_per_m2": 0.81, "shortest_distance_across_A": 2.35, "interface_dipole_eV": -1.02}, "standard_errors": {"electron_barrier_eV": 0.2, "hole_barrier_eV": 0.2, "interface_dipole_eV": 0.2}, "definitions": {"electron_barrier_eV": "The substrate's conduction edge less the Fermi level.", "hole_barrier_eV": "The Fermi level less the substrate's valence edge.", "work_of_separation_J_per_m2": "The energy to part the interface into two relaxed slabs, with the film still strained.", "shortest_distance_across_A": "The shortest distance between an atom of the substrate and one of the film.", "interface_dipole_eV": "How far joining raises the film's levels against the substrate's, from where a common vacuum level puts them.", "standard_errors": "Rough allowances for tied endings, a field in a slab, charge in r²SCAN's bands or a semimetal's gap on the k-mesh. They aren't statistical, and leave out the method's own error."}, "search": ["the learned potential PET-MAD, with D3's dispersion, relaxed 32 placings, and has a work of separation of 1.12 J/m² for this one", "LaSeF ends, before relaxing and in one cell of its face, in F, La at 1.2 Å, Se₂ at 2.4 Å", "LaH₂ ends, before relaxing and in one cell of its face, in LaH₂, LaH₂ at 2.0 Å"], "other_endings": [], "bonding": "shortest distance across 2.35 Å (H–La, the film's atom first); contacts within 1.17 times their covalent radii and 0.7 Å of both atoms' shortest: H–La 3.6 per nm² at 2.35–2.46 Å, La–F 8.7 per nm² at 2.50–2.87 Å, La–Se 2.2 per nm² at 3.14–3.33 Å", "structure": {"cell_A": [[0.0, 8.193, 0.0], [-16.821, 0.0, 0.0], [0.0, 0.0, 44.8]], "symbols": "F La Se Se La F La F Se Se La F La F Se Se La F La F Se Se La F La F Se Se La F F La Se Se La F La F Se Se La F La F Se Se La F La F Se Se La F La F Se Se La F F La Se Se La F La F Se Se La F La F Se Se La F La F Se Se La F La F Se Se La F F La Se Se La F La F Se Se La F La F Se Se La F La F Se Se La F La F Se Se La F La H H La H H La H H La H H La H H La H H La H H La H H La H H La H H La H H La H H La H H La H H La H H La H H La H H La H H La H H La H H La H H La H H La H H La H H La H H La H H La H H La H H La H H La H H La H H La H H La H H La H H La H H La H H", "substrate_atoms": 120, "positions_from_the_learned_potential_A": [[-8.41, 2.05, 7.24], [-10.51, 2.05, 8.45], [-8.41, 8.16, 9.61], [-8.41, 4.13, 9.61], [-10.51, 6.14, 10.8], [-10.51, 2.05, 10.81], [-12.61, 2.05, 12.02], [-12.61, 6.14, 12.04], [-10.52, 8.19, 13.24], [-10.52, 4.1, 13.24], [-8.41, 6.14, 14.46], [-8.41, 2.05, 14.46], [-10.51, 2.05, 15.67], [-10.51, 6.14, 15.67], [-8.41, 0.0, 16.88], [-8.41, 4.1, 16.88], [-10.51, 6.14, 18.1], [-10.51, 2.05, 18.1], [-12.62, 2.05, 19.31], [-12.62, 6.14, 19.31], [-10.54, 0.03, 20.59], [-10.54, 4.06, 20.58], [-8.41, 6.15, 21.61], [-8.41, 2.05, 21.84], [-10.51, 2.05, 22.98], [-10.53, 6.13, 22.78], [-12.52, 0.09, 24.45], [-12.54, 3.99, 24.48], [-10.43, 6.13, 25.05], [-14.25, 7.76, 27.38], [-4.21, 2.05, 7.24], [-6.31, 2.05, 8.45], [-4.2, 8.16, 9.61], [-4.2, 4.13, 9.61], [-6.31, 6.14, 10.8], [-6.31, 2.05, 10.81], [-8.41, 2.05, 12.02], [-8.41, 6.14, 12.04], [-6.31, 8.19, 13.24], [-6.31, 4.1, 13.24], [-4.21, 6.14, 14.46], [-4.21, 2.05, 14.46], [-6.31, 2.05, 15.67], [-6.31, 6.14, 15.67], [-4.21, 0.0, 16.88], [-4.21, 4.1, 16.88], [-6.31, 6.14, 18.1], [-6.31, 2.05, 18.1], [-8.41, 2.05, 19.31], [-8.41, 6.14, 19.31], [-6.3, 0.03, 20.58], [-6.3, 4.06, 20.58], [-4.18, 6.14, 21.63], [-4.19, 2.04, 21.87], [-6.32, 2.05, 22.98], [-6.3, 6.14, 22.77], [-8.39, 0.05, 24.39], [-8.39, 4.03, 24.4], [-6.34, 6.14, 25.05], [-10.01, 6.2, 27.41], [-16.82, 2.05, 7.24], [-2.1, 2.05, 8.45], [-16.82, 8.16, 9.61], [-16.82, 4.13, 9.61], [-2.1, 6.14, 10.8], [-2.1, 2.05, 10.81], [-4.2, 2.05, 12.02], [-4.2, 6.14, 12.04], [-2.11, 8.19, 13.24], [-2.11, 4.1, 13.24], [-0.0, 6.14, 14.46], [-0.0, 2.05, 14.46], [-2.1, 2.05, 15.67], [-2.1, 6.14, 15.67], [-0.0, 0.0, 16.88], [-0.0, 4.1, 16.88], [-2.1, 6.14, 18.1], [-2.1, 2.05, 18.1], [-4.21, 2.05, 19.31], [-4.21, 6.14, 19.31], [-2.08, 0.02, 20.64], [-2.08, 4.07, 20.64], [-16.8, 6.15, 21.74], [-16.82, 2.05, 21.98], [-2.12, 2.05, 23.05], [-2.13, 6.14, 22.95], [-4.31, 0.12, 24.48], [-4.3, 3.98, 24.45], [-2.41, 6.14, 25.24], [-4.45, 6.15, 26.95], [-12.62, 2.05, 7.24], [-14.72, 2.05, 8.45], [-12.62, 8.16, 9.61], [-12.62, 4.13, 9.61], [-14.72, 6.14, 10.8], [-14.72, 2.05, 10.81], [-16.82, 2.05, 12.02], [-16.82, 6.14, 12.04], [-14.72, 8.19, 13.24], [-14.72, 4.1, 13.24], [-12.62, 6.14, 14.46], [-12.62, 2.05, 14.46], [-14.72, 2.05, 15.67], [-14.72, 6.14, 15.67], [-12.62, 0.0, 16.88], [-12.62, 4.1, 16.88], [-14.72, 6.14, 18.1], [-14.72, 2.05, 18.1], [-16.82, 2.05, 19.31], [-16.82, 6.14, 19.31], [-14.75, 0.02, 20.66], [-14.75, 4.07, 20.66], [-12.68, 6.15, 21.67], [-12.64, 2.05, 21.88], [-14.7, 2.05, 23.07], [-14.7, 6.14, 23.08], [-0.06, 8.17, 24.58], [-0.05, 4.11, 24.59], [-14.51, 6.14, 25.47], [-1.69, 6.17, 27.51], [-8.7, 6.15, 37.34], [-7.42, 4.1, 37.55], [-10.0, 4.1, 37.56], [-11.51, 4.11, 35.6], [-10.15, 6.16, 35.56], [-7.26, 6.16, 35.55], [-8.71, 6.16, 33.56], [-7.31, 4.11, 33.55], [-10.11, 4.11, 33.55], [-11.49, 4.11, 31.58], [-10.09, 6.16, 31.47], [-7.32, 6.16, 31.54], [-8.65, 6.16, 29.49], [-7.37, 4.1, 29.53], [-10.15, 4.14, 29.49], [-11.77, 4.07, 27.66], [-12.08, 6.15, 28.9], [-7.15, 6.15, 27.34], [-3.1, 6.15, 37.34], [-1.81, 4.1, 37.55], [-4.39, 4.1, 37.56], [-5.9, 4.11, 35.6], [-4.54, 6.16, 35.56], [-1.66, 6.16, 35.55], [-3.1, 6.16, 33.56], [-1.7, 4.11, 33.55], [-4.5, 4.11, 33.55], [-5.9, 4.1, 31.56], [-4.51, 6.16, 31.59], [-1.72, 6.16, 31.52], [-3.14, 6.15, 29.59], [-1.68, 4.14, 29.52], [-4.38, 4.08, 29.59], [-5.81, 4.02, 27.79], [-5.7, 6.15, 29.29], [-15.96, 6.12, 27.48], [-14.31, 6.15, 37.34], [-13.03, 4.1, 37.55], [-15.6, 4.1, 37.56], [-0.29, 4.11, 35.6], [-15.76, 6.16, 35.56], [-12.87, 6.16, 35.55], [-14.31, 6.16, 33.56], [-12.91, 4.11, 33.55], [-15.72, 4.11, 33.55], [-0.31, 4.11, 31.59], [-15.72, 6.15, 31.54], [-12.92, 6.16, 31.53], [-14.34, 6.15, 29.51], [-13.0, 4.08, 29.65], [-15.69, 4.15, 29.63], [-0.15, 3.99, 27.68], [-14.21, 4.63, 27.5], [-12.33, 6.14, 26.53], [-8.7, 2.06, 37.34], [-7.42, 0.01, 37.55], [-10.0, 0.01, 37.56], [-11.51, 0.01, 35.6], [-10.15, 2.06, 35.56], [-7.26, 2.06, 35.55], [-8.71, 2.06, 33.56], [-7.31, 0.01, 33.55], [-10.11, 0.01, 33.55], [-11.49, 0.02, 31.59], [-10.13, 2.06, 31.55], [-7.31, 2.06, 31.55], [-8.75, 2.06, 29.5], [-7.37, 0.03, 29.53], [-10.16, 8.18, 29.48], [-11.78, 0.05, 27.65], [-10.38, 2.04, 27.63], [-7.13, 2.06, 27.66], [-3.1, 2.06, 37.34], [-1.81, 0.01, 37.55], [-4.39, 0.01, 37.56], [-5.9, 0.01, 35.6], [-4.54, 2.06, 35.56], [-1.66, 2.06, 35.55], [-3.1, 2.06, 33.56], [-1.7, 0.01, 33.55], [-4.5, 0.01, 33.55], [-5.9, 0.02, 31.56], [-4.52, 2.06, 31.58], [-1.67, 2.06, 31.6], [-3.03, 2.06, 29.57], [-1.66, 8.16, 29.52], [-4.38, 0.03, 29.59], [-5.8, 0.09, 27.78], [-4.53, 2.06, 27.69], [-1.54, 2.04, 27.62], [-14.31, 2.06, 37.34], [-13.03, 0.01, 37.55], [-15.6, 0.01, 37.56], [-0.29, 0.01, 35.6], [-15.76, 2.06, 35.56], [-12.87, 2.06, 35.55], [-14.31, 2.06, 33.56], [-12.91, 0.01, 33.55], [-15.72, 0.01, 33.55], [-0.31, 0.0, 31.59], [-15.77, 2.06, 31.64], [-12.87, 2.07, 31.62], [-14.35, 2.07, 29.7], [-12.99, 0.06, 29.66], [-15.69, 8.19, 29.64], [-0.14, 0.12, 27.67], [-15.71, 2.06, 27.71], [-12.95, 2.07, 27.77]], "relaxed_positions_A": [[-8.41, 2.05, 7.24], [-10.51, 2.05, 8.45], [-8.41, 8.16, 9.61], [-8.41, 4.13, 9.61], [-10.51, 6.14, 10.8], [-10.51, 2.05, 10.81], [-12.61, 2.05, 12.02], [-12.61, 6.14, 12.04], [-10.52, 8.19, 13.24], [-10.52, 4.1, 13.24], [-8.41, 6.14, 14.46], [-8.41, 2.05, 14.46], [-10.51, 2.05, 15.67], [-10.51, 6.14, 15.67], [-8.41, 0.0, 16.88], [-8.41, 4.1, 16.88], [-10.51, 6.14, 18.1], [-10.51, 2.05, 18.1], [-12.62, 2.05, 19.31], [-12.62, 6.14, 19.31], [-10.53, 0.03, 20.53], [-10.53, 4.07, 20.52], [-8.41, 6.14, 21.62], [-8.41, 2.06, 21.77], [-10.48, 2.06, 23.0], [-10.5, 6.13, 22.72], [-12.53, 0.1, 24.29], [-12.53, 4.01, 24.35], [-10.4, 6.16, 25.01], [-14.19, 7.75, 27.29], [-4.21, 2.05, 7.24], [-6.31, 2.05, 8.45], [-4.2, 8.16, 9.61], [-4.2, 4.13, 9.61], [-6.31, 6.14, 10.8], [-6.31, 2.05, 10.81], [-8.41, 2.05, 12.02], [-8.41, 6.14, 12.04], [-6.31, 8.19, 13.24], [-6.31, 4.1, 13.24], [-4.21, 6.14, 14.46], [-4.21, 2.05, 14.46], [-6.31, 2.05, 15.67], [-6.31, 6.14, 15.67], [-4.21, 0.0, 16.88], [-4.21, 4.1, 16.88], [-6.31, 6.14, 18.1], [-6.31, 2.05, 18.1], [-8.41, 2.05, 19.31], [-8.41, 6.14, 19.31], [-6.3, 0.03, 20.51], [-6.3, 4.07, 20.51], [-4.19, 6.14, 21.65], [-4.19, 2.04, 21.8], [-6.32, 2.04, 22.99], [-6.31, 6.15, 22.72], [-8.39, 0.08, 24.34], [-8.38, 4.03, 24.37], [-6.32, 6.17, 25.01], [-9.98, 6.21, 27.34], [-16.82, 2.05, 7.24], [-2.1, 2.05, 8.45], [-16.82, 8.16, 9.61], [-16.82, 4.13, 9.61], [-2.1, 6.14, 10.8], [-2.1, 2.05, 10.81], [-4.2, 2.05, 12.02], [-4.2, 6.14, 12.04], [-2.11, 8.19, 13.24], [-2.11, 4.1, 13.24], [0.0, 6.14, 14.46], [0.0, 2.05, 14.46], [-2.1, 2.05, 15.67], [-2.1, 6.14, 15.67], [0.0, 0.0, 16.88], [0.0, 4.1, 16.88], [-2.1, 6.14, 18.1], [-2.1, 2.05, 18.1], [-4.21, 2.05, 19.31], [-4.21, 6.14, 19.31], [-2.08, 0.01, 20.58], [-2.08, 4.07, 20.58], [-16.8, 6.14, 21.77], [-16.82, 2.04, 21.88], [-2.12, 2.03, 23.08], [-2.14, 6.12, 22.89], [-4.26, 0.11, 24.36], [-4.35, 3.95, 24.37], [-2.46, 6.07, 25.2], [-4.47, 6.2, 26.93], [-12.62, 2.05, 7.24], [-14.72, 2.05, 8.45], [-12.62, 8.16, 9.61], [-12.62, 4.13, 9.61], [-14.72, 6.14, 10.8], [-14.72, 2.05, 10.81], [-16.82, 2.05, 12.02], [-16.82, 6.14, 12.04], [-14.72, 8.19, 13.24], [-14.72, 4.1, 13.24], [-12.62, 6.14, 14.46], [-12.62, 2.05, 14.46], [-14.72, 2.05, 15.67], [-14.72, 6.14, 15.67], [-12.62, 0.0, 16.88], [-12.62, 4.1, 16.88], [-14.72, 6.14, 18.1], [-14.72, 2.05, 18.1], [-16.82, 2.05, 19.31], [-16.82, 6.14, 19.31], [-14.74, 0.01, 20.59], [-14.74, 4.08, 20.59], [-12.66, 6.14, 21.7], [-12.63, 2.06, 21.8], [-14.71, 2.05, 23.04], [-14.69, 6.13, 23.0], [-0.03, 8.16, 24.45], [-0.02, 4.09, 24.45], [-14.47, 6.16, 25.41], [-1.63, 6.39, 27.35], [-8.67, 6.17, 37.18], [-7.39, 4.11, 37.39], [-9.96, 4.11, 37.4], [-11.47, 4.12, 35.45], [-10.12, 6.17, 35.4], [-7.23, 6.17, 35.4], [-8.67, 6.17, 33.41], [-7.27, 4.12, 33.4], [-10.08, 4.12, 33.4], [-11.46, 4.1, 31.45], [-10.05, 6.18, 31.34], [-7.27, 6.16, 31.44], [-8.55, 6.19, 29.39], [-7.28, 4.09, 29.33], [-10.05, 4.18, 29.34], [-11.69, 4.06, 27.57], [-12.01, 6.19, 28.85], [-7.14, 6.13, 27.27], [-3.06, 6.17, 37.18], [-1.78, 4.11, 37.39], [-4.36, 4.11, 37.4], [-5.87, 4.12, 35.45], [-4.51, 6.17, 35.4], [-1.62, 6.17, 35.4], [-3.06, 6.17, 33.41], [-1.67, 4.12, 33.4], [-4.47, 4.12, 33.4], [-5.87, 4.09, 31.43], [-4.46, 6.15, 31.43], [-1.69, 6.17, 31.39], [-3.05, 6.15, 29.43], [-1.67, 4.16, 29.42], [-4.39, 4.13, 29.44], [-5.69, 3.93, 27.53], [-5.92, 6.42, 29.34], [-15.93, 6.08, 27.31], [-14.28, 6.17, 37.18], [-12.99, 4.11, 37.39], [-15.57, 4.11, 37.4], [-0.26, 4.12, 35.45], [-15.72, 6.17, 35.4], [-12.84, 6.17, 35.4], [-14.28, 6.17, 33.41], [-12.88, 4.12, 33.4], [-15.68, 4.12, 33.4], [-0.28, 4.13, 31.44], [-15.7, 6.17, 31.43], [-12.87, 6.18, 31.4], [-14.32, 6.17, 29.44], [-12.97, 4.12, 29.53], [-15.66, 4.15, 29.48], [-0.22, 4.01, 27.58], [-14.06, 4.72, 27.36], [-12.28, 6.18, 26.41], [-8.67, 2.07, 37.18], [-7.39, 0.02, 37.39], [-9.96, 0.02, 37.4], [-11.47, 0.02, 35.45], [-10.12, 2.07, 35.4], [-7.23, 2.07, 35.4], [-8.67, 2.07, 33.41], [-7.27, 0.03, 33.4], [-10.08, 0.03, 33.4], [-11.47, 0.06, 31.44], [-10.08, 2.08, 31.42], [-7.27, 2.07, 31.4], [-8.73, 2.09, 29.4], [-7.39, 0.11, 29.37], [-10.08, 8.2, 29.33], [-11.73, 0.1, 27.56], [-10.33, 2.06, 27.47], [-7.11, 2.07, 27.56], [-3.06, 2.07, 37.18], [-1.78, 0.02, 37.39], [-4.36, 0.02, 37.4], [-5.87, 0.02, 35.45], [-4.51, 2.07, 35.4], [-1.62, 2.07, 35.4], [-3.06, 2.07, 33.41], [-1.67, 0.03, 33.4], [-4.47, 0.03, 33.4], [-5.87, 0.01, 31.4], [-4.48, 2.06, 31.42], [-1.64, 2.07, 31.45], [-3.0, 2.09, 29.41], [-1.65, 8.2, 29.37], [-4.31, 0.06, 29.38], [-5.81, 0.13, 27.61], [-4.46, 1.99, 27.51], [-1.47, 1.99, 27.56], [-14.28, 2.07, 37.18], [-12.99, 0.02, 37.39], [-15.57, 0.02, 37.4], [-0.26, 0.02, 35.45], [-15.72, 2.07, 35.4], [-12.84, 2.07, 35.4], [-14.28, 2.07, 33.41], [-12.88, 0.03, 33.4], [-15.68, 0.03, 33.4], [-0.27, 0.03, 31.44], [-15.73, 2.08, 31.49], [-12.83, 2.09, 31.49], [-14.28, 2.12, 29.56], [-12.97, 0.08, 29.55], [-15.61, 8.24, 29.54], [-0.06, 0.13, 27.58], [-15.7, 2.14, 27.63], [-12.9, 2.11, 27.6]], "largest_force_eV_per_A": 0.073}, "notes_on_the_results": {"warnings": ["The Fermi level has reached r²SCAN's own conduction band, whose carriers hold it back, so the barriers are less sure. The edges are read just behind the relaxed atoms.", "A negative barrier's size isn't reliable, since the edges were corrected after the charge had settled, and the k-mesh misses the band's extremum. It means that there is little or no barrier, and that the other is about the gap.", "The joined cell has rearranged, moving an atom of F in LaSeF by 2.4 Å and an atom of H in LaH₂ by 2.5 Å, and another search could end elsewhere.", "The crystals have begun to react or mix, and the values include that. These atoms have lost at least half of their shortest bonds to their own crystal, and are bonded to the other: 3 F of LaSeF (from La to La)."]}, "run_times": ["structure search with the learned potential PET-MAD and D3 (228 atoms): 820 s on 16 vCPUs (AMD EPYC).", "r²SCAN+rVV10 potentials and edges of a bulk crystal in our DFT code (6 atoms): 6 s on 16 vCPUs (AMD EPYC).", "HSE06 band edges of a bulk crystal in our DFT code (6 atoms): 10 s on 16 vCPUs (AMD EPYC).", "r²SCAN+rVV10 relaxation of a slab in our DFT code, 3 runs (108 to 228 atoms): 51 to 2,109 s each on 16 vCPUs (AMD EPYC, Intel Xeon).", "r²SCAN+rVV10 single point of a slab in our DFT code, 3 runs (108 to 228 atoms): 33 to 805 s each on 16 vCPUs (AMD EPYC)."]}